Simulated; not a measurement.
{"material": "Fm-3m NiSi₂(110) on F-43m BP(110)", "family": "metals on semiconductors and insulators", "design": {"substrate": "BP", "film": "NiSi2", "fit": 1}, "method": "One abrupt interface between two stoichiometric slabs in vacuum, at 0 K, with the film strained to the substrate. Indices are on the axes of each space group's standard setting. Each crystal was relaxed beforehand in r²SCAN+rVV10 in VASP. The learned potential PET-MAD ranked its faces and endings, and with D3 chose the arrangement, and but for magnetic metals and some other magnets set the film's thinning and inner displacements and each slab's far face, which DFT holds as they are. r²SCAN+rVV10 in our DFT code (PAW, 480 eV, dipole correction) relaxed up to 6 Å on each side of the interface, and the same atoms of each slab alone, for up to three pairs of endings. The values are those of the pair with the highest work of separation less the cost of its two cuts, which is the potential's less what the bare slabs gain in DFT. Band edges are those of the unstrained bulk crystals in HSE06, plus any spin–orbit shift from r²SCAN in VASP, lined up by the atoms' potentials in each slab's middle, and followed to the interface along any field there.", "check_against_measurements": {"summary": "The barriers were compared with published measurements on 249 pairs, whatever face was measured and with a pair's two barriers related by its measured gap, and were 0.45 eV off for electrons and 0.53 for holes (root mean square), with the largest misses on wide gaps. Their differences between two substrates under one metal beat predicting none, though for electrons only narrowly without the gaps of over 5 eV, but those between two metals on one substrate didn't: they were 0.44 eV off against 0.38, though 70% of those measured at 0.2 eV or more had the right sign. The works were compared with those of 62 pairs, mostly from liquid drops on ceramics or glass and then raised by 28% (the median by which the solid metals' calculated surface energies exceed their liquids' measured surface tensions), and were 0.76 J/m² too high on average, most of all on nitrides, SiC and diamond, and their differences were worse than predicting none (1.04 against 0.54 J/m²). The dipole is unchecked. Where two metals' barriers were calculated to differ by 0.65 eV or more, the measured difference was typically a third of that, so a ranking of metals is the calculation's, and may not hold in real contacts. The 25 electron barriers that were calculated at 0.6 eV or less, with 1.5 eV or more for holes, were 0.5 eV too low on average. About a fifth of the library was added after this comparison: most of its magnets, ordered alloys and semimetals, every crystal of over 24 atoms, and those with Pr, Nd or a noble gas. Eleven electron barriers with those metals, seven of them Cr's, were then 0.77 eV off, or 0.43 without Cr on BN, which was 2.2 eV too low. Three more were stopped unfinished.", "properties": {"electron barrier": {"bar": "missed, with an error in a change of substrate of 0.63 eV, against a bar of 0.40 and 1.31 for predicting no change", "least_change_taken_as_resolved": "0.65 eV"}, "hole barrier": {"bar": "missed, with an error in a change of substrate of 0.80 eV, against a bar of 0.40 and 1.71 for predicting no change", "least_change_taken_as_resolved": "0.8 eV"}}, "failed": {"a barrier's change between two metals on one substrate": "an error of 0.44 eV, against a bar of 0.40 and 0.38 for predicting no change", "work of separation": "an error in a change of 1.04 J/m², against a bar of 0.45 and 0.54 for predicting no change"}}, "known_limit": "Against measurements of liquid metals on crystals with a gap, this method's works of separation did worse than predicting no change. They are those of ideal, clean faces, and can be many times the measured ones, above all on diamond, SiC and nitrides. Our DFT code often warns that a k-mesh, which is shifted off Γ, lacks the crystal's symmetry. For 107 bulk crystals with that warning, the HSE06 gaps were within 0.1 eV of VASP's. Its effect on the slabs is untested.", "warnings": ["Nothing tests how far the two crystals would react in time, or whether this interface could be grown. Other faces, endings or oxygen contents can give very different values."], "substrate": {"formula": "BP", "space_group": "F-43m", "lattice_lengths_A": [4.527, 4.527, 4.527], "face": "(110)", "cells_in_the_ending": 1, "outer_planes_before_relaxing": "BP, BP at 1.6 Å", "on_the_relaxed_bare_face": "each element's outermost atom lies at a depth of 0.0 Å for P and 0.5 Å for B", "hse06_gap_eV": 1.95, "r2scan_rvv10_gap_without_spin_orbit_coupling_eV": 1.38, "spin_orbit_coupling_included": false, "bare_ionisation_energy_eV": 6.09, "bare_electron_affinity_eV": 4.14}, "film": {"formula": "NiSi2", "space_group": "Fm-3m", "lattice_lengths_A": [5.375, 5.375, 5.375], "face": "(110)", "cells_in_the_ending": 1, "outer_planes_before_relaxing": "NiSi₂, NiSi₂ at 1.9 Å", "on_the_relaxed_bare_face": "each element's outermost atom lies at a depth of 0.0 Å for Si and 0.1 Å for Ni", "note": "The lattice lengths are the unstrained crystal's, and the bare levels the strained film's.", "bare_work_function_eV": 4.87}, "fit": "2 cells of NiSi₂(110) on 3 of BP(110), with [001] along [1-1-2], in 43.5 Å² and 126 atoms; the film is strained by +3.2% and +3.2% in the plane and −1.9% along its normal", "values": {"electron_barrier_eV": 1.21, "hole_barrier_eV": 0.74, "work_of_separation_J_per_m2": 2.39, "shortest_distance_across_A": 2.02, "interface_dipole_eV": -0.48}, "standard_errors": {}, "definitions": {"electron_barrier_eV": "The substrate's conduction edge less the Fermi level.", "hole_barrier_eV": "The Fermi level less the substrate's valence edge.", "work_of_separation_J_per_m2": "The energy to part the interface into two relaxed slabs, with the film still strained.", "shortest_distance_across_A": "The shortest distance between an atom of the substrate and one of the film.", "interface_dipole_eV": "How far joining raises the film's levels against the substrate's, from where a common vacuum level puts them."}, "search": ["the learned potential PET-MAD, with D3's dispersion, relaxed 32 placings, and has a work of separation of 2.54 J/m² for this one", "BP ends, before relaxing and in one cell of its face, in BP, BP at 1.6 Å", "NiSi₂ ends, before relaxing and in one cell of its face, in NiSi₂, NiSi₂ at 1.9 Å"], "other_endings": [], "bonding": "shortest distance across 2.02 Å (Si–B, the film's atom first); contacts within 1.17 times their covalent radii and 0.7 Å of both atoms' shortest: Si–B 6.9 per nm² at 2.02–2.20 Å, Ni–P 4.6 per nm² at 2.22–2.52 Å, Si–P 4.6 per nm² at 2.26–2.39 Å, Ni–B 2.3 per nm² at 2.35 Å", "structure": {"cell_A": [[3.201, 4.527, 0.0], [-6.402, 4.527, 0.0], [0.0, 0.0, 48.0]], "symbols": "B P B P B P B P B P B P B P B P B P B P B P B P B P B P B P B P B P B P B P B P B P B P B P B P B P B P B P B P B P B P B P B P B P B P B P B P B P B P B P B P B P B P Ni Si Si Ni Si Si Ni Si Si Ni Si Si Ni Si Si Ni Si Si Ni Si Si Ni Si Si Ni Si Si Ni Si Si Ni Si Si Ni Si Si Ni Si Si Ni Si Si", "substrate_atoms": 84, "positions_from_the_learned_potential_A": [[-1.6, 6.56, 7.54], [-3.2, 5.61, 7.07], [-3.2, 4.53, 8.79], [-4.8, 3.43, 8.81], [-1.6, 6.79, 10.42], [-3.2, 5.66, 10.41], [-3.2, 4.53, 12.02], [-1.6, 7.92, 12.02], [-1.6, 6.79, 13.62], [-3.2, 5.66, 13.62], [-3.2, 4.53, 15.22], [-4.8, 3.4, 15.22], [-1.6, 6.79, 16.82], [-3.2, 5.66, 16.82], [-3.2, 4.53, 18.42], [-4.8, 3.4, 18.42], [-1.6, 6.79, 20.02], [-3.2, 5.66, 20.02], [-3.2, 4.53, 21.62], [-4.8, 3.4, 21.62], [-1.6, 6.79, 23.21], [-3.2, 5.66, 23.2], [-3.19, 4.53, 24.78], [-4.79, 3.4, 24.81], [-1.58, 6.77, 26.39], [-3.19, 5.69, 26.34], [-3.23, 4.65, 27.93], [-4.76, 3.44, 27.95], [-4.8, 6.56, 7.54], [0.0, 1.09, 7.07], [0.0, 0.0, 8.79], [1.6, 3.43, 8.81], [-4.8, 6.79, 10.42], [0.0, 1.13, 10.41], [0.0, 0.0, 12.02], [1.6, 3.4, 12.02], [1.6, 2.26, 13.62], [-0.0, 1.13, 13.62], [0.0, 0.0, 15.22], [1.6, 3.4, 15.22], [1.6, 2.26, 16.82], [-0.0, 1.13, 16.82], [0.0, 0.0, 18.42], [1.6, 3.4, 18.42], [1.6, 2.26, 20.02], [-0.0, 1.13, 20.02], [0.0, 0.0, 21.62], [1.6, 3.4, 21.62], [1.6, 2.27, 23.21], [0.0, 1.13, 23.23], [0.0, 0.01, 24.84], [1.6, 3.41, 24.8], [-4.79, 6.79, 26.35], [-0.01, 1.17, 26.45], [0.01, 0.02, 27.99], [1.72, 3.28, 28.05], [-1.6, 2.03, 7.54], [0.0, 5.61, 7.07], [0.0, 4.53, 8.79], [-1.6, 3.43, 8.81], [-1.6, 2.26, 10.42], [0.0, 5.66, 10.41], [-0.0, 4.53, 12.02], [-1.6, 3.4, 12.02], [-1.6, 2.26, 13.62], [-0.0, 5.66, 13.62], [-0.0, 4.53, 15.22], [-1.6, 3.4, 15.22], [-1.6, 2.26, 16.82], [-0.0, 5.66, 16.82], [-0.0, 4.53, 18.42], [-1.6, 3.4, 18.42], [-1.6, 2.26, 20.02], [-0.0, 5.66, 20.02], [-0.0, 4.53, 21.62], [-1.6, 3.4, 21.62], [-1.6, 2.25, 23.22], [-0.01, 5.66, 23.23], [-0.01, 4.51, 24.84], [-1.61, 3.38, 24.82], [-1.64, 2.24, 26.43], [0.0, 5.59, 26.49], [0.01, 4.38, 28.09], [-1.69, 3.44, 27.97], [1.85, 4.88, 40.8], [-2.12, 2.66, 40.93], [-0.57, 4.84, 40.93], [-1.35, 3.75, 38.92], [1.02, 3.71, 39.08], [-0.51, 1.53, 39.08], [1.86, 4.88, 37.19], [-2.18, 2.57, 37.17], [-0.51, 4.93, 37.17], [-1.35, 3.75, 35.34], [1.03, 3.72, 35.34], [-0.52, 1.52, 35.34], [1.85, 4.89, 33.49], [-2.18, 2.58, 33.5], [-0.5, 4.9, 33.49], [-1.36, 3.75, 31.67], [1.05, 3.71, 31.61], [-0.52, 1.53, 31.64], [1.85, 4.92, 29.85], [-2.24, 2.52, 29.96], [-0.46, 5.08, 29.95], [-1.35, 7.15, 40.8], [-5.32, 4.92, 40.93], [-3.78, 7.1, 40.93], [-4.55, 6.02, 38.92], [-2.18, 5.97, 39.08], [-3.71, 3.8, 39.08], [-1.34, 7.15, 37.19], [-5.38, 4.83, 37.17], [-3.71, 7.2, 37.17], [-4.55, 6.01, 35.34], [-2.17, 5.98, 35.34], [-3.72, 3.78, 35.34], [-1.35, 7.14, 33.53], [-5.37, 4.85, 33.48], [-3.74, 7.18, 33.46], [-4.57, 6.0, 31.61], [-2.23, 5.94, 31.73], [-3.75, 3.76, 31.67], [-1.51, 7.09, 29.98], [-5.55, 4.71, 29.98], [-3.62, 6.17, 29.37]], "relaxed_positions_A": [[-1.6, 6.56, 7.54], [-3.2, 5.61, 7.07], [-3.2, 4.53, 8.79], [-4.8, 3.43, 8.81], [-1.6, 6.79, 10.42], [-3.2, 5.66, 10.41], [-3.2, 4.53, 12.02], [-1.6, 7.92, 12.02], [-1.6, 6.79, 13.62], [-3.2, 5.66, 13.62], [-3.2, 4.53, 15.22], [-4.8, 3.4, 15.22], [-1.6, 6.79, 16.82], [-3.2, 5.66, 16.82], [-3.2, 4.53, 18.42], [-4.8, 3.4, 18.42], [-1.6, 6.79, 20.02], [-3.2, 5.66, 20.02], [-3.2, 4.53, 21.62], [-4.8, 3.4, 21.62], [-1.61, 6.79, 23.22], [-3.2, 5.66, 23.2], [-3.2, 4.52, 24.78], [-4.79, 3.4, 24.82], [-1.59, 6.77, 26.41], [-3.21, 5.69, 26.34], [-3.25, 4.65, 27.94], [-4.77, 3.43, 27.96], [-4.8, 6.56, 7.54], [0.0, 1.09, 7.07], [0.0, 0.0, 8.79], [1.6, 3.43, 8.81], [-4.8, 6.79, 10.42], [0.0, 1.13, 10.41], [0.0, 0.0, 12.02], [1.6, 3.4, 12.02], [1.6, 2.26, 13.62], [0.0, 1.13, 13.62], [0.0, 0.0, 15.22], [1.6, 3.4, 15.22], [1.6, 2.26, 16.82], [0.0, 1.13, 16.82], [0.0, 0.0, 18.42], [1.6, 3.4, 18.42], [1.6, 2.26, 20.02], [0.0, 1.13, 20.02], [0.0, 0.0, 21.62], [1.6, 3.4, 21.62], [1.6, 2.27, 23.22], [0.0, 1.13, 23.23], [-0.0, 0.01, 24.85], [1.59, 3.41, 24.81], [-4.79, 6.81, 26.38], [-0.01, 1.17, 26.47], [0.02, 0.03, 28.03], [1.71, 3.3, 28.06], [-1.6, 2.03, 7.54], [0.0, 5.61, 7.07], [0.0, 4.53, 8.79], [-1.6, 3.43, 8.81], [-1.6, 2.26, 10.42], [0.0, 5.66, 10.41], [0.0, 4.53, 12.02], [-1.6, 3.4, 12.02], [-1.6, 2.26, 13.62], [0.0, 5.66, 13.62], [0.0, 4.53, 15.22], [-1.6, 3.4, 15.22], [-1.6, 2.26, 16.82], [0.0, 5.66, 16.82], [0.0, 4.53, 18.42], [-1.6, 3.4, 18.42], [-1.6, 2.26, 20.02], [0.0, 5.66, 20.02], [0.0, 4.53, 21.62], [-1.6, 3.4, 21.62], [-1.61, 2.25, 23.22], [-0.01, 5.65, 23.23], [-0.02, 4.51, 24.84], [-1.62, 3.37, 24.82], [-1.66, 2.23, 26.43], [-0.01, 5.59, 26.49], [-0.03, 4.36, 28.1], [-1.72, 3.44, 27.97], [1.89, 4.89, 40.89], [-2.08, 2.66, 41.01], [-0.54, 4.84, 41.02], [-1.31, 3.75, 39.01], [1.06, 3.71, 39.16], [-0.48, 1.54, 39.17], [1.89, 4.89, 37.27], [-2.14, 2.57, 37.26], [-0.47, 4.93, 37.26], [-1.31, 3.75, 35.43], [1.07, 3.72, 35.43], [-0.49, 1.52, 35.43], [1.88, 4.9, 33.59], [-2.14, 2.6, 33.57], [-0.49, 4.89, 33.55], [-1.33, 3.76, 31.71], [1.11, 3.73, 31.67], [-0.48, 1.53, 31.72], [1.91, 4.96, 29.95], [-2.22, 2.53, 29.97], [-0.39, 5.08, 29.95], [-1.31, 7.15, 40.89], [-5.28, 4.93, 41.01], [-3.74, 7.1, 41.02], [-4.51, 6.02, 39.01], [-2.14, 5.97, 39.16], [-3.68, 3.8, 39.17], [-1.31, 7.15, 37.27], [-5.34, 4.83, 37.26], [-3.67, 7.2, 37.26], [-4.51, 6.02, 35.43], [-2.13, 5.98, 35.43], [-3.69, 3.78, 35.43], [-1.31, 7.14, 33.6], [-5.34, 4.86, 33.56], [-3.71, 7.18, 33.53], [-4.52, 5.99, 31.69], [-2.19, 5.96, 31.78], [-3.74, 3.75, 31.73], [-1.48, 7.09, 30.0], [-5.51, 4.71, 30.04], [-3.6, 6.17, 29.39]], "largest_force_eV_per_A": 0.032}, "run_times": ["structure search with the learned potential PET-MAD and D3 (126 atoms): 238 s on 16 vCPUs (Intel Xeon).", "r²SCAN+rVV10 potentials and edges of a bulk crystal in our DFT code (2 atoms): 6 s on 16 vCPUs (Intel Xeon).", "HSE06 band edges of a bulk crystal in our DFT code (2 atoms): 7 s on 16 vCPUs (Intel Xeon).", "r²SCAN+rVV10 relaxation of a slab in our DFT code, 3 runs (42 to 126 atoms): 28 to 134 s each on 16 vCPUs (AMD EPYC, Intel Xeon).", "r²SCAN+rVV10 single point of a slab in our DFT code, 3 runs (42 to 126 atoms): 29 to 131 s each on 16 vCPUs (AMD EPYC)."]}